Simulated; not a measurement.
{"series": "Paramagnetic pairs with La on a site of Hf in hafnon, HfSiO₄, at the charge +1", "what_changes": "its partner (a small v is a vacancy)", "about": "These values are gathered from the members' own records, and the series may have further members that aren't given here. A pair of members is compared in the methods that have both. The methods disagree on it if two put it in opposite orders, each by more than any stated margin, and it's otherwise too close to tell if one is within that margin. Signs are counted likewise. A percentage is null where the mean size is within the margin. Agreement between methods doesn't show that they're right.", "quantities": [{"quantity": "the principal hyperfine coupling of ¹⁷⁷Hf, for the shell and along the axis where it's largest in HSE06, in MHz", "methods_and_checks": ["These are calculated by DFT in VASP, in HSE06, a dielectric-dependent PBE0, r²SCAN and PBEsol, all at HSE06's static structure, with no spin–orbit coupling. Even in the hybrids, a small isotropic part can be off by tens of per cent or more for that reason, as each record's tests on radicals show. Each cell has one k-point. For the same spin density a coupling goes as 1/S. Against measured couplings, HSE06's median error in size was 7% for nuclei other than transition-metal guests' own, which passed our check, and 39% for those, which missed it: d³ and d⁵ ions were too small, and the d⁷ and d⁸ ions of Co, Ni and Cu too large."], "members": [{"member": "F_O, S = 1/2", "HSE06": -19.0, "DD-PBE0": -19.5, "r²SCAN": -16.9, "PBEsol": -13.2}, {"member": "H_i, S = 1/2", "HSE06": -18.9, "DD-PBE0": -19.4, "r²SCAN": -17.1, "PBEsol": -13.4}, {"member": "P_Si, S = 1/2", "HSE06": -18.7, "DD-PBE0": -19.1, "r²SCAN": -10.3}, {"member": "Ti_Hf, S = 1", "HSE06": -9.61, "DD-PBE0": -9.85, "r²SCAN": -8.56, "PBEsol": -6.68}, {"member": "Y_Hf, S = 3/2", "HSE06": -6.53, "DD-PBE0": -6.72, "r²SCAN": -5.46, "PBEsol": -4.15}]}, {"quantity": "the principal hyperfine coupling of ¹⁷O, for the shell and along the axis where it's largest in HSE06, in MHz", "methods_and_checks": ["These are calculated by DFT in VASP, in HSE06, a dielectric-dependent PBE0, r²SCAN and PBEsol, all at HSE06's static structure, with no spin–orbit coupling. Even in the hybrids, a small isotropic part can be off by tens of per cent or more for that reason, as each record's tests on radicals show. Each cell has one k-point. For the same spin density a coupling goes as 1/S. Against measured couplings, HSE06's median error in size was 7% for nuclei other than transition-metal guests' own, which passed our check, and 39% for those, which missed it: d³ and d⁵ ions were too small, and the d⁷ and d⁸ ions of Co, Ni and Cu too large."], "members": [{"member": "F_O, S = 1/2", "HSE06": -239.0, "DD-PBE0": -244.0, "r²SCAN": -240.0, "PBEsol": -167.0}, {"member": "H_i, S = 1/2", "HSE06": -239.0, "DD-PBE0": -244.0, "r²SCAN": -243.0, "PBEsol": -172.0}, {"member": "P_Si, S = 1/2", "HSE06": -73.0, "DD-PBE0": -75.3, "r²SCAN": -54.3}, {"member": "Ti_Hf, S = 1", "HSE06": -128.0, "DD-PBE0": -131.0, "r²SCAN": -132.0, "PBEsol": -93.4}, {"member": "Y_Hf, S = 3/2", "HSE06": -81.5, "DD-PBE0": -83.2, "r²SCAN": -81.9, "PBEsol": -56.4}]}, {"quantity": "the principal hyperfine coupling of ²⁹Si, for the shell and along the axis where it's largest in HSE06, in MHz", "methods_and_checks": ["These are calculated by DFT in VASP, in HSE06, a dielectric-dependent PBE0, r²SCAN and PBEsol, all at HSE06's static structure, with no spin–orbit coupling. Even in the hybrids, a small isotropic part can be off by tens of per cent or more for that reason, as each record's tests on radicals show. Each cell has one k-point. For the same spin density a coupling goes as 1/S. Against measured couplings, HSE06's median error in size was 7% for nuclei other than transition-metal guests' own, which passed our check, and 39% for those, which missed it: d³ and d⁵ ions were too small, and the d⁷ and d⁸ ions of Co, Ni and Cu too large."], "members": [{"member": "F_O, S = 1/2", "HSE06": 26.0, "DD-PBE0": 26.4, "r²SCAN": 24.8, "PBEsol": 19.2}, {"member": "H_i, S = 1/2", "HSE06": 25.7, "DD-PBE0": 26.1, "r²SCAN": 24.9, "PBEsol": 19.5}, {"member": "P_Si, S = 1/2", "HSE06": 14.7, "DD-PBE0": 15.5, "r²SCAN": 11.1}, {"member": "Ti_Hf, S = 1", "HSE06": 14.1, "DD-PBE0": 14.3, "r²SCAN": 13.5, "PBEsol": 10.7}, {"member": "Y_Hf, S = 3/2", "HSE06": 9.06, "DD-PBE0": 9.21, "r²SCAN": 8.68, "PBEsol": 6.85}]}]}